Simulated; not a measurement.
{"series": "On surfaces of HfF₄, a metal atom takes 2 CO", "what_changes": "the face or the site", "about": "These values are gathered from the members' own records, and the series may have further members that aren't given here. A pair of members is compared in the methods that have both. The methods disagree on it if two put it in opposite orders, each by more than any stated margin, and it's otherwise too close to tell if one is within that margin. Signs are counted likewise. A percentage is null where the mean size is within the margin. Agreement between methods doesn't show that they're right.", "quantities": [{"quantity": "the energy to take up the last ligand, in eV", "methods_and_checks": ["A model of a step in thermal atomic layer etching. Materials and reagents are varied systematically, so this pair needn't be a known or workable etch. Each value is the energy of its equation's right side less the left, so a large positive one is a very unfavourable step. What isn't in square brackets is a gas. Each gas is the one written molecule, though some would condense or form dimers, as those of Al and Ga do strongly. Plane-wave PAW DFT, with no zero-point terms. Learned potentials proposed the structures, r²SCAN+rVV10 converged them, and any other method is a single point on those. RPBE has no dispersion term, so can put a state that dispersion binds, as it does a large adsorbed molecule, far too high. This sort of step hasn't been checked against measurements on surfaces. With two or more ligands on the atom, one search alone can miss a far lower form. "], "members": [{"member": "HfF₄(100)", "note": "[Hf with 1 CO] + CO → [Hf with 2 CO].", "r²SCAN+rVV10": -0.39, "HSE06-D3(BJ)": -0.24, "rev-vdW-DF2": -0.24, "RPBE": 0.36, "ωB97M-V": -0.32}, {"member": "HfF₄(100) with one added HfF₄ unit", "note": "[Hf with 1 CO] + CO → [Hf with 2 CO]. It starts from a rebuilt surface, 0.09 eV below the prepared one in r²SCAN+rVV10, in which the Hf atom has 6 F as neighbours. HSE06-D3(BJ), rev-vdW-DF2 and above all RPBE put the prepared surface below the rebuilt one, which shifts their values wherever only one side is rebuilt. With 2 CO, 1 of the surface's own F has gone to a new site, and that state's energy includes this, on which the methods can differ much.", "r²SCAN+rVV10": -0.5, "HSE06-D3(BJ)": -0.31, "rev-vdW-DF2": -0.28, "RPBE": 0.43, "ωB97M-V": -0.39}, {"member": "amorphous HfF₄", "note": "[Hf with 1 CO] + CO → [Hf with 2 CO]. By a learned potential, the surface with 2 CO on its Hf atom is metastable by about 0.3 eV. Its own record lists a doubt.", "r²SCAN+rVV10": -0.14, "HSE06-D3(BJ)": 0.02, "rev-vdW-DF2": 0.01, "RPBE": 0.61, "ωB97M-V": -0.05}], "agreement": {"margin": 0.03, "all methods but RPBE": {"on_each_member's_sign": {"agree": 2, "disagree": 0, "too_close_to_tell": 1}, "on_each_pair's_order": {"agree": 3, "disagree": 0}}, "all methods": {"on_each_member's_sign": {"agree": 0, "disagree": 3}, "on_each_pair's_order": {"agree": 2, "disagree": 1}}, "HSE06-D3(BJ) against r²SCAN+rVV10": {"on_each_member's_sign": {"agree": 2, "disagree": 0, "too_close_to_tell": 1}, "on_each_pair's_order": {"agree": 3, "disagree": 0}, "mean_difference": 0.167, "mean_absolute_difference_as_percent_of_the_mean_size": 48.5, "mean_absolute_difference_in_changes_between_members_as_percent_of_their_mean_size": 11.1}, "rev-vdW-DF2 against r²SCAN+rVV10": {"on_each_member's_sign": {"agree": 2, "disagree": 0, "too_close_to_tell": 1}, "on_each_pair's_order": {"agree": 3, "disagree": 0}, "mean_difference": 0.173, "mean_absolute_difference_as_percent_of_the_mean_size": 50.5, "mean_absolute_difference_in_changes_between_members_as_percent_of_their_mean_size": 19.4}, "ωB97M-V against r²SCAN+rVV10": {"on_each_member's_sign": {"agree": 3, "disagree": 0}, "on_each_pair's_order": {"agree": 3, "disagree": 0}, "mean_difference": 0.09, "mean_absolute_difference_as_percent_of_the_mean_size": 26.2, "mean_absolute_difference_in_changes_between_members_as_percent_of_their_mean_size": 11.1}, "RPBE against r²SCAN+rVV10": {"on_each_member's_sign": {"agree": 0, "disagree": 3}, "on_each_pair's_order": {"agree": 2, "disagree": 1}, "mean_difference": 0.81, "mean_absolute_difference_as_percent_of_the_mean_size": 235.9, "mean_absolute_difference_in_changes_between_members_as_percent_of_their_mean_size": 50.0}}}, {"quantity": "the energy for the atom to leave with its ligands, in eV", "methods_and_checks": ["A model of a step in thermal atomic layer etching. Materials and reagents are varied systematically, so this pair needn't be a known or workable etch. Each value is the energy of its equation's right side less the left, so a large positive one is a very unfavourable step. What isn't in square brackets is a gas. Each gas is the one written molecule, though some would condense or form dimers, as those of Al and Ga do strongly. Plane-wave PAW DFT, with no zero-point terms. Learned potentials proposed the structures, r²SCAN+rVV10 converged them, and any other method is a single point on those. RPBE has no dispersion term, so can put a state that dispersion binds, as it does a large adsorbed molecule, far too high. This sort of step hasn't been checked against measurements on surfaces. With two or more ligands on the atom, one search alone can miss a far lower form. "], "members": [{"member": "HfF₄(100)", "note": "[Hf with 2 CO] → [vacancy] + HfF₄(CO)₂.", "r²SCAN+rVV10": 3.94, "HSE06-D3(BJ)": 3.37, "rev-vdW-DF2": 2.84, "RPBE": 0.2, "ωB97M-V": 3.93}, {"member": "HfF₄(100) with one added HfF₄ unit", "note": "[Hf with 2 CO] → [vacancy] + HfF₄(CO)₂. It starts from a rebuilt surface, 0.09 eV below the prepared one in r²SCAN+rVV10, in which the Hf atom has 6 F as neighbours. HSE06-D3(BJ), rev-vdW-DF2 and above all RPBE put the prepared surface below the rebuilt one, which shifts their values wherever only one side is rebuilt. With 2 CO, 1 of the surface's own F has gone to a new site, and that state's energy includes this, on which the methods can differ much.", "r²SCAN+rVV10": 2.52, "HSE06-D3(BJ)": 1.97, "rev-vdW-DF2": 1.62, "ωB97M-V": 2.46}, {"member": "amorphous HfF₄", "note": "[Hf with 2 CO] → [vacancy] + HfF₄(CO)₂. By a learned potential, the surface with 2 CO on its Hf atom is metastable by about 0.3 eV. Its own record lists a doubt.", "r²SCAN+rVV10": 3.04, "HSE06-D3(BJ)": 2.63, "rev-vdW-DF2": 2.14, "RPBE": -0.06, "ωB97M-V": 3.02}]}, {"quantity": "the energy of the whole removal from this site, in eV", "methods_and_checks": ["A model of a step in thermal atomic layer etching. Materials and reagents are varied systematically, so this pair needn't be a known or workable etch. Each value is the energy of its equation's right side less the left, so a large positive one is a very unfavourable step. What isn't in square brackets is a gas. Each gas is the one written molecule, though some would condense or form dimers, as those of Al and Ga do strongly. Plane-wave PAW DFT, with no zero-point terms. Learned potentials proposed the structures, r²SCAN+rVV10 converged them, and any other method is a single point on those. RPBE has no dispersion term, so can put a state that dispersion binds, as it does a large adsorbed molecule, far too high. This sort of step hasn't been checked against measurements on surfaces. With two or more ligands on the atom, one search alone can miss a far lower form. "], "members": [{"member": "HfF₄(100)", "note": "[surface] + 2 CO → [vacancy] + HfF₄(CO)₂.", "r²SCAN+rVV10": 2.99, "HSE06-D3(BJ)": 2.68, "rev-vdW-DF2": 2.19, "RPBE": 0.65, "ωB97M-V": 3.12}, {"member": "HfF₄(100) with one added HfF₄ unit", "note": "[surface] + 2 CO → [vacancy] + HfF₄(CO)₂. It starts from a rebuilt surface, 0.09 eV below the prepared one in r²SCAN+rVV10, in which the Hf atom has 6 F as neighbours. HSE06-D3(BJ), rev-vdW-DF2 and above all RPBE put the prepared surface below the rebuilt one, which shifts their values wherever only one side is rebuilt.", "r²SCAN+rVV10": 1.55, "HSE06-D3(BJ)": 1.06, "ωB97M-V": 1.71}, {"member": "amorphous HfF₄", "note": "[surface] + 2 CO → [vacancy] + HfF₄(CO)₂. Its own record lists a doubt.", "r²SCAN+rVV10": 2.34, "HSE06-D3(BJ)": 2.18, "rev-vdW-DF2": 1.73, "ωB97M-V": 2.49}]}]}